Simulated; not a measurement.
{"reaction": "Si(OCH3)3(CH2CH2CH3) + Si(OH)(OSiH3)3 → Si(OCH3)2(CH2CH2CH3)(OSi(OSiH3)3) + CH3OH", "site": "Si(OH)(OSiH3)3 stands for a lone silanol. The surface is silica.", "what": "Exchange. It breaks Si–O and H–O, and makes Si–O and H–O.", "about": "In area-selective deposition, unwanted growth often starts at a few sites or flaws of the surface that should stay bare. This is one first reaction at such a site, of a precursor, a fragment of one, an inhibitor, a co-reactant or a by-product. The second reactant is a small molecule that stands for one site of a surface, and its other groups only cap the bonds that would go on into the solid. It's free in the gas, so it lacks the solid's stiffness, crowding and neighbouring sites, and a cap that bends round and binds can set a value or a trend. Each molecule is taken as a monomer, though some dimerise, as many of Al's do. The entropies and rates are those of two free molecules, so they don't give a chance of sticking to a surface. The reaction was listed by rule, so the same pair may react faster in another way, and its molecules may never have been made. A complex may be held by a cap, and needn't be the lowest. Formulas show which atoms were joined at the start, and no multiple bonds.", "method": {"program": "PySCF 2.15.1, in Gaussian basis sets with density fitting. Elements beyond Kr have scalar-relativistic core potentials, and lighter ones no relativity.", "search": "The learned potential OrbMol-v2 searched each molecule's shapes, conformers and spins. It sought the path from random guesses with the bonds half made, and by drawing the free molecules together, and followed each saddle down on both sides. Isomers of one complex are taken to interconvert freely.", "structures": "The lowest few forms of each molecule and the lowest path's saddles were relaxed in ωB97X-D3(BJ), in def2-TZVP with def2-SVP on C and H. So were that path's intermediates, and the reactants' complex and the deepest one where the potential binds them by over 34 kJ/mol, in one whole spin. That functional also gave the harmonic vibrations (by finite differences), the dipoles, the Mayer bond orders and the Hirshfeld charges, whose free atoms are spherical, spin-restricted Hartree–Fock ones.", "energies": "Single points on those structures in def2-TZVPD, with no counterpoise correction. ωB97M-V is the main method, and each molecule has the spin that is lowest in it. Open shells are unrestricted, and so is a singlet saddle, pair's complex or molecule with a partly filled d shell, where ωB97X-D3(BJ) finds that lower. Those states were tested for stability only in that functional, from which the others start. The d⁰ molecules of Cr, Ru and Os were tested too, unless a doubt says otherwise, but are taken as open shells only where all four functionals prefer that by 8 kJ/mol or more, since exact exchange favours it. Other singlet molecules are restricted and untested. r²SCAN has no exact exchange, and usually puts barriers too low. Spin–orbit coupling is left out, but for the levels of free O, OH and halogen atoms, which are from separate first-order PBE0 runs in our DFT code.", "thermal_terms": "Ideal gases at 1 bar, of rigid rotors with unscaled harmonic vibrations, each in one conformer. The entropy of modes under about 100 cm⁻¹ is damped by Grimme's formula. All the methods share these terms.", "rates": "Transition-state theory from the free reactants over each saddle, with Eckart's tunnelling. That is in series with their meeting, as hard spheres 5 Å across, and with the products' parting, by detailed balance with such a meeting (or for a single product, with its falling apart at kT/h). They're forward rates, in the limit of high pressure, with any complex in a steady state. An error of 10 kJ/mol changes one eightfold at 300 °C. The shared entropies' error can be tenfold too, and isn't in the spread."}, "known_errors": ["Against measurements on small molecules, ωB97M-V missed three of our five marks. Its reaction enthalpies are off by 7 kJ/mol on average (8%) in 27 cases with no transition metal, which passed, and by 20 (24%) in 14 with one, which missed. Its 16 rates of abstraction are off threefold on average, which passed. Its 12 other rates are off twentyfold, and their changes between like cases by 106%, which missed. The worst are its only two of transition metals: Ti(NMe2)4 with NH3 is ten million times too slow, for no known reason, and Fe(CO)4 with H2, which changes spin, 20,000 times too fast. Its 20 activation energies are off by 7 kJ/mol (42%), which missed. In that order CCSD(T), which lacks that Ti case, is off by 6%, 16%, elevenfold, eightfold and 21%. Four more cases have no calculated rate. Nearly all the rates are of silanes and germanes, and none is of Mo, W, Ru, Rh or Ir, nor of an exchange between centres, a silylation, an addition to an oxo or a transfer of O.", "In 47 random cases with a rate, most of them small, a separate search from other random starts gave one over ten times higher in 1 (2%), by 300,000 times, and over ten times lower in 2.", "DFT refines only the potential's lowest saddle for a stage, unless that fails. ", "No site's model was checked against a measurement on a surface. So a small difference between two sites may be chance."], "molecules": {"Si(OCH3)3(CH2CH2CH3)": {"spin": "singlet", "reacting_bonds": ["Si–O 1.64 Å, order 1.21"], "charges_e": ["Si +0.51"], "dipole_D": 1.36, "symmetry_number": 1}, "Si(OH)(OSiH3)3": {"spin": "singlet", "reacting_bonds": ["H–O 0.96 Å, order 0.93"], "dipole_D": 0.85, "symmetry_number": 1}, "Si(OCH3)2(CH2CH2CH3)(OSi(OSiH3)3)": {"spin": "singlet", "reacting_bonds": ["Si–O 1.64 Å, order 1.12"], "charges_e": ["Si +0.53"], "dipole_D": 2.85, "symmetry_number": 1}, "CH3OH": {"spin": "singlet", "reacting_bonds": ["H–O 0.96 Å, order 0.98"], "dipole_D": 1.78, "symmetry_number": 1}}, "reaction_enthalpy_at_298_K_kJ_mol": {"ωB97M-V": -39.8, "PW6B95-D3(BJ)": -45.4, "PBE0-D3(BJ)": -39.6, "r²SCAN-D4": -36.2, "range": "9.2 kJ/mol, 23% of their mean size", "signs": "agree"}, "of_which_zero_point_kJ_mol": 3.9, "reaction_entropy_at_298_K_J_mol_K": -62.1, "ωB97M-V_reaction_free_energy_at_1_bar_kJ_mol": {"100 °C": -17.0, "200 °C": -11.4, "300 °C": -5.8, "400 °C": -0.2}, "paths": [{"whole_spin": "singlet", "tries": 224, "path": "The lowest found. A lower one may exist.", "stages": [{"saddle_between": "the reactants' complex and the products' complex, by descents on the potential, whose saddle is like this one", "imaginary_mode_cm-1": "858i", "enthalpy_over_the_free_reactants_at_298_K_kJ_mol": {"ωB97M-V": 48.9, "PW6B95-D3(BJ)": 45.7, "PBE0-D3(BJ)": 48.5, "r²SCAN-D4": 46.7, "range": "3.2 kJ/mol, 7% of their mean size", "signs": "agree"}, "of_which_zero_point_kJ_mol": 2.7, "entropy_at_298_K_J_mol_K": -261.7, "parting": ["Si–O 1.78 Å, order 0.85", "H–O 1.27 Å, order 0.34"], "forming": ["Si–O 1.99 Å, order 0.62", "H–O 1.14 Å, order 0.54"], "charge_on_the_first_reactants_atoms_e": 0.14, "structure_Å": "C 0.00 0.00 0.00; H 0.84 -0.27 0.66; H -0.76 0.51 0.61; H 0.37 0.72 -0.75; C -0.58 -1.25 -0.66; H -1.39 -0.96 -1.36; H 0.19 -1.73 -1.29; C -1.12 -2.27 0.35; H -0.31 -2.57 1.04; H -1.90 -1.80 0.97; Si -1.80 -3.78 -0.50; O -2.04 -5.19 0.36; C -3.29 -5.67 0.81; H -3.20 -6.74 1.00; H -3.58 -5.17 1.75; H -4.08 -5.50 0.06; O -3.38 -3.34 -0.87; C -4.24 -2.65 0.01; H -5.28 -2.94 -0.20; H -4.04 -2.89 1.07; H -4.14 -1.56 -0.11; O -1.47 -4.02 -2.24; C -2.37 -4.57 -3.20; H -1.85 -4.62 -4.17; H -3.24 -3.90 -3.28; H -2.70 -5.57 -2.90; O 0.07 -4.43 -0.75; H -0.48 -4.46 -1.90; Si 0.95 -5.37 0.23; O 0.66 -6.95 -0.02; Si -0.53 -7.88 -0.64; H -1.20 -7.20 -1.78; H 0.09 -9.13 -1.14; H -1.54 -8.23 0.39; O 2.52 -5.09 -0.08; Si 3.23 -3.73 -0.65; H 2.72 -2.53 0.06; H 2.97 -3.57 -2.11; H 4.69 -3.85 -0.43; O 0.67 -4.98 1.78; Si -0.45 -5.28 2.94; H -1.12 -6.59 2.74; H -1.47 -4.20 2.98; H 0.26 -5.29 4.24"}], "lowest_complexes_found": [{"what": "the products' complex", "enthalpy_over_the_free_reactants_at_298_K_kJ_mol": {"ωB97M-V": -70.6, "PW6B95-D3(BJ)": -71.7, "PBE0-D3(BJ)": -69.4, "r²SCAN-D4": -69.0, "range": "2.7 kJ/mol, 4% of their mean size", "signs": "agree"}, "entropy_at_298_K_J_mol_K": -216.8, "parting": ["Si–O 3.35 Å, order 0.03", "H–O 2.81 Å, order 0.00"], "forming": ["Si–O 1.63 Å, order 1.13", "H–O 0.97 Å, order 0.92"], "charge_on_the_first_reactants_atoms_e": 0.18}, {"what": "the reactants' complex", "enthalpy_over_the_free_reactants_at_298_K_kJ_mol": {"ωB97M-V": -54.5, "PW6B95-D3(BJ)": -55.5, "PBE0-D3(BJ)": -52.3, "r²SCAN-D4": -53.0, "range": "3.2 kJ/mol, 6% of their mean size", "signs": "agree"}, "entropy_at_298_K_J_mol_K": -226.2, "parting": ["Si–O 1.65 Å, order 1.07", "H–O 0.98 Å, order 0.90"], "forming": ["Si–O 3.72 Å, order 0.00", "H–O 1.79 Å, order 0.05"], "charge_on_the_first_reactants_atoms_e": 0.18}]}], "rates": {"°C": [100, 200, 300, 400], "log10_rate_constant_cm3_per_molecule_and_s": {"ωB97M-V": [-26.6, -25.0, -23.9, -23.0], "PW6B95-D3(BJ)": [-26.2, -24.6, -23.6, -22.8], "PBE0-D3(BJ)": [-26.6, -24.9, -23.8, -23.0], "r²SCAN-D4": [-26.3, -24.7, -23.7, -22.9], "range": [0.4, 0.4, 0.3, 0.2]}, "ωB97M-V_log10_chance_per_collision": [-17.0, -15.4, -14.3, -13.5], "ωB97M-V_limited_at_300_°C_by": "a saddle", "ωB97M-V_tunnelling_factor_at_the_highest_saddle": [1.7, 1.4, 1.2, 1.2]}, "run_times": ["search over shapes, conformers and spins, with the learned potential OrbMol-v2, 2 runs (26 to 38 atoms): 118 to 446 s each on 16 vCPUs (AMD EPYC).", "ωB97X-D3(BJ) relaxations and vibrations, and single points in four functionals, in PySCF (26 atoms): 1,726 s on 8 vCPUs (AMD EPYC).", "search over shapes, conformers and spins, with the learned potential OrbMol-v2, 2 runs (6 to 18 atoms): 12 to 70 s each on 4 vCPUs (AMD EPYC).", "ωB97X-D3(BJ) relaxations and vibrations, and single points in four functionals, in PySCF (18 atoms): 841 s on 16 vCPUs (AMD EPYC).", "ωB97X-D3(BJ) relaxations and vibrations, and single points in four functionals, in PySCF (38 atoms): 8,437 s on 32 vCPUs (AMD EPYC).", "ωB97X-D3(BJ) relaxations and vibrations, and single points in four functionals, in PySCF (6 atoms): 31 s on 4 vCPUs (AMD EPYC).", "search for a reaction's path, with the learned potential OrbMol-v2 (44 atoms): 3,328 s on 16 vCPUs (AMD EPYC).", "ωB97X-D3(BJ) saddle search and vibrations, and single points in four functionals, in PySCF (44 atoms): 14,177 s on 32 vCPUs (AMD EPYC).", "ωB97X-D3(BJ) relaxation of a complex, its vibrations, and single points in four functionals, in PySCF, 2 runs (44 atoms): 11,796 to 12,894 s each on 32 vCPUs (AMD EPYC).", "search for a reaction's path, with the learned potential OrbMol-v2 (44 atoms): 1,231 s on 32 vCPUs (Intel Xeon)."]}